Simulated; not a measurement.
{"series": "Single impacts of Ar on bare monoclinic HfO₂(-111), at 30° from the normal, aimed at point 1 of an evenly scattered sequence", "what_changes": "the impact's energy", "about": "These values are gathered from the members' own records, and the series may have further members that aren't given here. A pair of members is compared in the methods that have both. The methods disagree on it if two put it in opposite orders, each by more than any stated margin, and it's otherwise too close to tell if one is within that margin. Signs are counted likewise. A percentage is null where the mean size is within the margin. Agreement between methods doesn't show that they're right.", "quantities": [{"quantity": "the share of its energy that the projectile takes away, in %", "methods_and_checks": ["Each value is from one trajectory of a neutral atom into a slab at rest, by Born–Oppenheimer dynamics in VASP in the functional that is named. It hasn't been checked against measurements. The periodic cells are small, which can change what leaves and the damage. Such cells were tested against much larger ones with Ar, on a learned potential. Where either cell lost an atom off its top, both lost as many in about 70%. The counts of broken bonds differed by 28% of their mean. Bonds are judged by distance."], "members": [{"member": "25 eV", "note": "In r²SCAN: The Ar is reflected, and keeps 12.18 eV (48.7% of its energy). Nothing else leaves within 154 fs. No bond is left broken or new.", "r²SCAN": 48.7}, {"member": "50 eV", "note": "In r²SCAN: The Ar is reflected, and keeps 23.87 eV (47.7% of its energy). Nothing else leaves within 323 fs. Once relaxed, atoms of the slab that have moved by over 1 Å: 1 Hf (it began 1.2 Å beneath the host's top). The furthest move is 2.04 Å. Bonds between its remaining atoms that are broken: 3 Hf–O. New ones: 3 Hf–O (2.24 to 2.35 Å).", "r²SCAN": 47.7}]}, {"quantity": "the projectile's greatest depth beneath the host's highest atom, in Å", "methods_and_checks": ["Each value is from one trajectory of a neutral atom into a slab at rest, by Born–Oppenheimer dynamics in VASP in the functional that is named. It hasn't been checked against measurements."], "members": [{"member": "25 eV", "r²SCAN": -0.23}, {"member": "50 eV", "r²SCAN": -0.03}]}, {"quantity": "the greatest kinetic energy of any of the slab's atoms, in eV", "methods_and_checks": ["Each value is from one trajectory of a neutral atom into a slab at rest, by Born–Oppenheimer dynamics in VASP in the functional that is named. It hasn't been checked against measurements."], "members": [{"member": "25 eV", "r²SCAN": 8.99}, {"member": "50 eV", "r²SCAN": 19.18}]}, {"quantity": "the potential energy at the step with the greatest force on the projectile, in eV", "methods_and_checks": ["Single points in VASP on structures from one r²SCAN trajectory for each member, counted from the slab at rest and the projectile far away. All the methods share those structures, and what an impact leaves is partly chance, so their agreement doesn't make a jump between members a trend. No such energy has been checked against a measurement."], "members": [{"member": "25 eV", "r²SCAN": 19.02, "r²SCAN+rVV10": 18.82, "PBEsol": 18.26, "RPBE": 19.84}, {"member": "50 eV", "r²SCAN": 37.02, "r²SCAN+rVV10": 36.83, "PBEsol": 35.92, "RPBE": 37.85}], "agreement": {"margin": 0.2, "all methods": {"on_each_member's_sign": {"agree": 2, "disagree": 0}, "on_each_pair's_order": {"agree": 1, "disagree": 0}}, "r²SCAN+rVV10 against r²SCAN": {"on_each_member's_sign": {"agree": 2, "disagree": 0}, "on_each_pair's_order": {"agree": 1, "disagree": 0}, "mean_difference": -0.195, "mean_absolute_difference_as_percent_of_the_mean_size": 0.7, "mean_absolute_difference_in_changes_between_members_as_percent_of_their_mean_size": 0.1}, "PBEsol against r²SCAN": {"on_each_member's_sign": {"agree": 2, "disagree": 0}, "on_each_pair's_order": {"agree": 1, "disagree": 0}, "mean_difference": -0.93, "mean_absolute_difference_as_percent_of_the_mean_size": 3.3, "mean_absolute_difference_in_changes_between_members_as_percent_of_their_mean_size": 1.9}, "RPBE against r²SCAN": {"on_each_member's_sign": {"agree": 2, "disagree": 0}, "on_each_pair's_order": {"agree": 1, "disagree": 0}, "mean_difference": 0.825, "mean_absolute_difference_as_percent_of_the_mean_size": 2.9, "mean_absolute_difference_in_changes_between_members_as_percent_of_their_mean_size": 0.1}}}]}